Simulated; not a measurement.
{"formula": "Sr8GaRh3O16", "space_group": "I-42m", "property": "orbital make-up of the electronic states", "method": {"name": "r²SCAN, with Löwdin's projections of the states", "program": "our DFT code", "known_error": "In our tests on 61 crystals, our DFT code and VASP agreed within 0.05 eV on a centre and 1 point on a share nine times in ten, but another choice of orbitals often changes a share by 10 to 60% of itself, and typically moves a centre by 0.1 eV, or by 0.3 for an early metal's d and 0.7 for a metal's p."}, "notes": ["Our DFT code projects the states on free atoms' orbitals, made orthogonal by Löwdin's method, and our own script averages over energy, so counts and shares are approximate.", "A shell's centre is the mean energy of the middle 80% of its filled states, over all its element's atoms, and its marks are the means around their 10% and 90% points. Its count includes its share of the bonds, so a formally empty shell has one too.", "What a shell has below the lowest energy that is counted, as in the 2s bands of N, O and F, is left out, so its count can be short.", "Energies are from the Fermi level, and states are counted down to −12 eV, or −17 for Ga 4s. A shell may have gaps between its marks, so its centre is a mean and needn't be a level. Weight in a distant band can pull a mark far out, and the centre too.", "Densities of states are of both spins, and are converged to about 5%, except beside narrow peaks and in dips. Those at the Fermi level are averaged over about 0.1 eV, so beside a steep edge they take in its tail.", "The rest of the states lies in shells that aren't named, such as most elements' outer s, or in no orbital, as between the atoms. Most metals' empty p shells aren't projected on, so their neighbours' counts and shares take in part of that weight.", "The empty d shell of Sr is projected on for the shares, and not for the counts.", "The d shell of Sr is wide enough to take in part of the neighbours' states, so its weight at the Fermi level can be too high.", "The remaining notes are on the crystal's structure and ground state.", "Without a U, r²SCAN can turn an insulating oxide or halide with moments into a metal.", "r²SCAN can give a metal moments that are too large, or that the real one lacks, and can choose the wrong order."], "caution": "The crystal's structure or ground state is in some doubt; see the notes after the results.", "structure": {"cell": {"a": 5.486, "c": 25.354}, "sites": [["Sr", "4e", 0, 0, 0.1744], ["Sr", "4e", 0, 0, 0.3242], ["Sr", "8h", 0, 0.5, 0.0709], ["Ga", "2a", 0, 0, 0], ["Rh", "2b", 0, 0, 0.5], ["Rh", "4d", 0, 0.5, 0.25], ["O", "4e", 0, 0, 0.0778], ["O", "4e", 0, 0, 0.421], ["O", "8h", 0, 0.5, 0.1691], ["O", "8i", 0.2052, 0.2052, 0.2498], ["O", "8i", 0.2485, 0.2485, 0.5]], "relaxed_in": "r²SCAN", "starting_structure": "a guess, made by putting other elements into another crystal's structure, and relaxing or resizing it with learned potentials"}, "values": {"filled_shells": {"Ga 4s": {"electrons_per_atom": 0.5, "centre_eV": -6.85, "lower_mark_eV": -8.5, "upper_mark_eV": -3.2}, "Ga 4p": {"electrons_per_atom": 0.7, "centre_eV": -4.53, "lower_mark_eV": -6.7, "upper_mark_eV": -2.2}, "Rh 4d": {"electrons_per_atom": 6.9, "centre_eV": -3.8, "lower_mark_eV": -6.5, "upper_mark_eV": -0.4}, "O 2p": {"electrons_per_atom": 5.1, "centre_eV": -2.77, "lower_mark_eV": -5.6, "upper_mark_eV": -1.0}}, "states_at_the_fermi_level_per_eV_per_atom": 0.38, "mean_states_per_eV_per_atom_in_ranges_from_the_fermi_level": {"−1.5 to 0 eV": 0.56, "−0.3 to 0 eV": 0.37, "0 to 0.3 eV": 0.3, "0 to 1.5 eV": 0.12}, "shares_at_the_fermi_level_percent": {"Rh 4d": 51, "O 2p": 43, "Sr 4d": 4, "the rest": 3}, "states_at_the_fermi_level_per_eV_per_atom_of_its_element": {"Sr 4d": 0.047, "Ga 4s": 0.001, "Ga 4p": 0.012, "Rh 4d": 1.79, "O 2p": 0.28}}, "ground_state": {"method": "r²SCAN", "program": "our DFT code", "energy_above_hull_meV_per_atom": 0, "magnetic_order": "antiferromagnetic", "kind_of_order_is_decided_in_this_method": false}, "notes_on_the_results": {"notes": ["Within 1.5 eV of the Fermi level the density of states, per eV and atom and averaged over about 0.1 eV, is highest (1.00) at the lower end of that range. Within 1.5 eV of the Fermi level it is lowest (0.017) at +0.80 eV.", "The remaining notes are on the crystal's structure and ground state.", "The magnetic order is undecided, since the lowest states are too close to rank with confidence.", "In its magnetic order, a distortion strains the crystal by up to 0.3% and shifts atoms by up to 0.01 Å, which is averaged out in the structure that is given.", "The ground state leaves out spin–orbit coupling, which is strong on Rh, and can change or remove the moments, and with them the order and any gap."]}, "run_times": {"this_property": ["Our DFT code, r²SCAN single point with density of states, 2 runs (56 atoms, 147 k-points, 432-point k-mesh for the density of states, spin-polarised): 26 to 31 min each on 16 vCPUs (AMD EPYC).", "Of these, the runs added for the analysis of the shells (methods run: r²SCAN) used 8.3 vCPU-hours.", "Of these, the runs added for the analysis of the Fermi level (methods run: r²SCAN) used 6.8 vCPU-hours.", "A calculation may also rest on runs that weren't added for it."]}}